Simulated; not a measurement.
{"series": "Wet etching by H₃O⁺ (hydrolysis), with 3 further water molecules: MO₂(OH)–OMO₂OH", "what_changes": "the element M", "about": "These values are gathered from the members' own records, and the series may have further members that aren't given here. A pair of members is compared in the methods that have both. The methods disagree on it if two put it in opposite orders, each by more than any stated margin, and it's otherwise too close to tell if one is within that margin. Signs are counted likewise. A percentage is null where the mean size is within the margin. Agreement between methods doesn't show that they're right.", "quantities": [{"quantity": "the free-energy barrier at 25 °C, in kJ/mol, as the largest rise from the separate reactants, their complex or an intermediate", "methods_and_checks": ["Each cluster is a free molecule, whose name gives the bond that breaks after a dash, or as atoms 1 and 2 of its SMILES, and one step's rate isn't a film's etch rate. The functionals' values are def2-TZVPD single points by PySCF 2.15.1, in SMD water unless another continuum is named, on B3LYP-D4's structures, which a learned potential proposed, and with B3LYP-D4's vibrations. Any CCSD(T) is Psi4 1.11's DLPNO, with MP2's correction to the basis limit and ωB97M-V's solvation. The separate reactants are the cluster alone, and the etchant with its waters, each at 1 mol/L but for water, which is pure. Every method's barrier is along the path whose top is the lowest found by ωB97M-V, though it may start from a minimum beside that path, and every method's highest free energy is on that same path, which needn't be the lowest by the other methods. These calculations missed their check against measurements. ωB97M-V's barriers are 13 kJ/mol (17%) off on average for molecules in water, and order 49 of 53 clearly different pairs rightly, but its differences are about as far off as the measured ones are large. Against films' etch rates it's 27 kJ/mol (30%) off for Si, Ge and their compounds, and 44 (54%) too low for metals' oxides. It orders only 24 of 35 clear pairs of films rightly, and wrongly makes nitride faster than silica in dilute HF, and Ge slower than Si in H₂O₂.", "A metal starts with at most four neighbours here, fewer than it has in many solids, and so may react far more easily than its film. Its levels include its uptake of water, which is taken to be fast, so they aren't like for like with a nonmetal's. It can take up only the case's own few waters, which it shares with any second metal, so it may still have too few.", "Water's own path also runs in such a bath, so a barrier above water's doesn't mean that this etchant slows the step."], "members": [{"member": "MoO₂(OH)–OMoO₂OH", "note": "Hydrolysis.", "ωB97M-V": 48.1, "PBE0-D3(BJ)": 66.7, "r²SCAN-D4": 54.8, "LC-ωPBE-D3(BJ)": 54.7, "ωB97M-V in C-PCM": 34.8}, {"member": "WO₂(OH)–OWO₂OH", "note": "Hydrolysis.", "ωB97M-V": 43.1, "PBE0-D3(BJ)": 37.1, "r²SCAN-D4": 45.6, "LC-ωPBE-D3(BJ)": 46.1, "ωB97M-V in C-PCM": 60.2}], "agreement": {"margin": 4.0, "all methods": {"on_each_member's_sign": {"agree": 2, "disagree": 0}, "on_each_pair's_order": {"agree": 0, "disagree": 1}}, "PBE0-D3(BJ) against ωB97M-V": {"on_each_member's_sign": {"agree": 2, "disagree": 0}, "on_each_pair's_order": {"agree": 1, "disagree": 0}, "mean_difference": 6.3, "mean_absolute_difference_as_percent_of_the_mean_size": 27.0, "mean_absolute_difference_in_changes_between_members_as_percent_of_their_mean_size": 492.0}, "r²SCAN-D4 against ωB97M-V": {"on_each_member's_sign": {"agree": 2, "disagree": 0}, "on_each_pair's_order": {"agree": 1, "disagree": 0}, "mean_difference": 4.6, "mean_absolute_difference_as_percent_of_the_mean_size": 10.1, "mean_absolute_difference_in_changes_between_members_as_percent_of_their_mean_size": 84.0}, "LC-ωPBE-D3(BJ) against ωB97M-V": {"on_each_member's_sign": {"agree": 2, "disagree": 0}, "on_each_pair's_order": {"agree": 1, "disagree": 0}, "mean_difference": 4.8, "mean_absolute_difference_as_percent_of_the_mean_size": 10.5, "mean_absolute_difference_in_changes_between_members_as_percent_of_their_mean_size": 72.0}, "ωB97M-V in C-PCM against ωB97M-V": {"on_each_member's_sign": {"agree": 2, "disagree": 0}, "on_each_pair's_order": {"agree": 0, "disagree": 1}, "mean_difference": 1.9, "mean_absolute_difference_as_percent_of_the_mean_size": 33.3, "mean_absolute_difference_in_changes_between_members_as_percent_of_their_mean_size": 608.0}}}, {"quantity": "the path's highest free energy above the separate reactants at 25 °C, in kJ/mol", "methods_and_checks": ["Each cluster is a free molecule, whose name gives the bond that breaks after a dash, or as atoms 1 and 2 of its SMILES, and one step's rate isn't a film's etch rate. The functionals' values are def2-TZVPD single points by PySCF 2.15.1, in SMD water unless another continuum is named, on B3LYP-D4's structures, which a learned potential proposed, and with B3LYP-D4's vibrations. Any CCSD(T) is Psi4 1.11's DLPNO, with MP2's correction to the basis limit and ωB97M-V's solvation. The separate reactants are the cluster alone, and the etchant with its waters, each at 1 mol/L but for water, which is pure. Every method's barrier is along the path whose top is the lowest found by ωB97M-V, though it may start from a minimum beside that path, and every method's highest free energy is on that same path, which needn't be the lowest by the other methods. These calculations missed their check against measurements. ωB97M-V's barriers are 13 kJ/mol (17%) off on average for molecules in water, and order 49 of 53 clearly different pairs rightly, but its differences are about as far off as the measured ones are large. Against films' etch rates it's 27 kJ/mol (30%) off for Si, Ge and their compounds, and 44 (54%) too low for metals' oxides. It orders only 24 of 35 clear pairs of films rightly, and wrongly makes nitride faster than silica in dilute HF, and Ge slower than Si in H₂O₂.", "A metal starts with at most four neighbours here, fewer than it has in many solids, and so may react far more easily than its film. Its levels include its uptake of water, which is taken to be fast, so they aren't like for like with a nonmetal's. It can take up only the case's own few waters, which it shares with any second metal, so it may still have too few.", "Water's own path also runs in such a bath, so a barrier above water's doesn't mean that this etchant slows the step."], "members": [{"member": "MoO₂(OH)–OMoO₂OH", "ωB97M-V": 48.1, "PBE0-D3(BJ)": 66.7, "r²SCAN-D4": 54.8, "LC-ωPBE-D3(BJ)": 54.7, "ωB97M-V in C-PCM": 34.8}, {"member": "WO₂(OH)–OWO₂OH", "ωB97M-V": 23.9, "PBE0-D3(BJ)": 37.1, "r²SCAN-D4": 25.8, "LC-ωPBE-D3(BJ)": 27.1, "ωB97M-V in C-PCM": 7.4}], "agreement": {"margin": 4.0, "all methods": {"on_each_member's_sign": {"agree": 2, "disagree": 0}, "on_each_pair's_order": {"agree": 1, "disagree": 0}}, "PBE0-D3(BJ) against ωB97M-V": {"on_each_member's_sign": {"agree": 2, "disagree": 0}, "on_each_pair's_order": {"agree": 1, "disagree": 0}, "mean_difference": 15.9, "mean_absolute_difference_as_percent_of_the_mean_size": 44.2, "mean_absolute_difference_in_changes_between_members_as_percent_of_their_mean_size": 22.3}, "r²SCAN-D4 against ωB97M-V": {"on_each_member's_sign": {"agree": 2, "disagree": 0}, "on_each_pair's_order": {"agree": 1, "disagree": 0}, "mean_difference": 4.3, "mean_absolute_difference_as_percent_of_the_mean_size": 11.9, "mean_absolute_difference_in_changes_between_members_as_percent_of_their_mean_size": 19.8}, "LC-ωPBE-D3(BJ) against ωB97M-V": {"on_each_member's_sign": {"agree": 2, "disagree": 0}, "on_each_pair's_order": {"agree": 1, "disagree": 0}, "mean_difference": 4.9, "mean_absolute_difference_as_percent_of_the_mean_size": 13.6, "mean_absolute_difference_in_changes_between_members_as_percent_of_their_mean_size": 14.0}, "ωB97M-V in C-PCM against ωB97M-V": {"on_each_member's_sign": {"agree": 2, "disagree": 0}, "on_each_pair's_order": {"agree": 1, "disagree": 0}, "mean_difference": -14.9, "mean_absolute_difference_as_percent_of_the_mean_size": 41.4, "mean_absolute_difference_in_changes_between_members_as_percent_of_their_mean_size": 13.2}}}]}